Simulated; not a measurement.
{"formula": "Mn3S4", "space_group": "P-1", "property": "altermagnetism and spin splitting", "method": {"name": "r²SCAN", "program": "dft", "known_error": "Its classing of a given order agreed with a second analysis for all 137 antiferromagnets in our tests, so it is as sure as the calculated order and structure."}, "notes": ["These values belong to the calculated collinear order, which may well not be the real one, and another order would have others.", "The remaining notes are on the crystal's structure and ground state.", "r²SCAN can give a metal moments that are too large, or that the real one lacks, and can choose the wrong order.", "r²SCAN's large moments on Mn made several metals' volumes over 5% too large in our tests."], "caution": "The crystal's structure or ground state is in some doubt; see the notes after the results.", "structure": {"cell": {"a": 3.779, "b": 9.234, "c": 9.318, "alpha": 61.44, "beta": 88, "gamma": 89.21}, "sites": [["Mn", "2i", 0.2227, 0.472, 0.1548], ["Mn", "2i", 0.2345, 0.6519, 0.3847], ["Mn", "2i", 0.2358, 0.8692, 0.9814], ["S", "2i", 0.153, 0.3319, 0.8287], ["S", "2i", 0.2784, 0.359, 0.4438], ["S", "2i", 0.2838, 0.9605, 0.1762], ["S", "2i", 0.2864, 0.6801, 0.8716]], "relaxed_in": "r²SCAN", "starting_structure": "a guess, made by putting other elements into another crystal's structure, and relaxing or resizing it with learned potentials"}, "values": {"is_altermagnet": false, "largest_spin_moment_within_a_sphere_μB": 4.04}, "ground_state": {"method": "r²SCAN", "program": "dft", "energy_above_hull_meV_per_atom": 76, "magnetic_order": "antiferromagnetic"}, "notes_on_the_results": {"notes": ["In the calculated order, spins are opposed in all of the Mn2–Mn2 pairs at 3.12 Å and in all of the Mn3–Mn3 pairs at 3.13 Å. An element's sites are numbered as they come in the structure. The real crystal's pattern can be another.", "It isn't an altermagnet, since an inversion takes one spin's atoms to the other's, which makes the two spins' bands the same at every k-point. None of the orders that were searched is one.", "The remaining notes are on the crystal's structure and ground state.", "The crystal's relaxation began in space group P6_3/m with 14 atoms in the primitive cell, and didn't keep that symmetry.", "Another structure of this formula, one built by analogy with a form of V₃S₄, in space group P-1 too but 10% smaller in volume, lies 54 meV per atom below the crystal.", "Against the structure on which the magnetic orders were first compared, the lowest one's relaxation strains the crystal by up to 4.3% and shifts atoms by up to 0.36 Å.", "The ground state's bands, in r²SCAN, touch or overlap only slightly, and that functional can close a real gap."]}}